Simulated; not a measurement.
{"subject": "Diffusion of the Si vacancy along the coincidence interface of tetragonal MoSi2(110) with Ti-terminated TiN(111)", "series": ["Vacancies, alone or with a guest, diffusing along the coincidence interface of tetragonal MoSi2(110) with Ti-terminated TiN(111), in which the moving element changes", "Diffusion of the Si vacancy along interfaces of MoSi2 (C11b), in which the liner or cap changes"], "method": "Plane-wave PAW r²SCAN, at a cutoff of 510 eV, with no spin–orbit coupling, zero-point energy, tunnelling or entropy. The periodic cell has 135 sites and one defect, 9.0 Å from its images. Its size is fixed, as are the atoms at its second interface, 13.6 Å away through the MoSi2 and 9.6 Å on the other side. The perfect crystal's cell has 81 sites, and meshes that are about as dense. The perfect crystal's lowest form was also relaxed in r²SCAN in a cell of 432 sites. That changes its lowest energy by -0.51 eV in r²SCAN, -0.42 eV in PBEsol and -0.42 eV in RPBE, and the segregation energies count from there. The perfect crystal's barriers are still the smaller cell's. A learned potential proposed the defect's forms and the hops between them, some of several atoms at once, from 4.5 Å into the MoSi2, where heights are negative, to 1.0 Å beyond the interface. An optimiser of ours then relaxed on r²SCAN's forces the forms that might be lowest, and the forms and saddles of the lowest routes, aiming at 0.03 eV/Å, on 6 k-points and with a Gaussian smearing of 0.25 eV. Those runs had no spin. Each relaxed hop was traced from end to end, in steps that move no atom by more than about 1 Å, so a short one may have no points but its ends and its top. No frequencies were calculated. Each energy is a single point on 35 k-points, with a search for lower electronic states, extrapolated from a smearing of 0.15 eV. There the program solves a few k-points and interpolates to the rest, and the search's trials take a coarser mesh. The other methods are such single points on r²SCAN's deciding structures, on 35 k-points, scaled to their own volume of MoSi2: PBEsol (480 eV, lengths × 0.9978) and RPBE (480 eV, lengths × 1.0101). Lengths, charges and moments are r²SCAN's. A route is a chain of hops that carries the defect on without end, at least partly along the named direction, and its migration barrier is its highest point over that defect's lowest form. Either element could hop into the vacancy, making antisites near it (up to three in the search's starts), so the defect is any such group that lacks one Si atom, and it travels whole. Routes that need a second vacancy are left out. The clean interface has the crystal's composition, and a strongly bound defect may mean that a real one doesn't. Each migration barrier counts from the lowest state in its own cell, so where the interface binds the mover it can have a higher one than the crystal and still carry more.", "known_errors": "In random cases without a gap, a second search, twice as hard and on another potential, changed the easiest direction's value by 0.03 eV on average (2% of the mean value), and by over 0.1 eV in 4 of 32, and the other direction's by 0.02 eV on average (1% of the mean value), and by over 0.1 eV in 3 of 32. In tests, mostly of metals' grain boundaries, a new search in a cell of about twice the area changed the easiest direction's value by 0.15 eV on average (8% of the mean value), and by over 0.1 eV in 7 of 12, and the other direction's by 0.13 eV on average (6% of the mean value), and by over 0.1 eV in 3 of 11. One ordered boundary or interface at 0 K isn't a real one, which is more disordered and has many routes. In MoSi2 and WSi2 a defect's energy can converge slowly with the cell's size. So a weak binding's sign may differ at a lower coverage. ", "lab_check": "This sort missed its lab check, of activation energies along wires' interfaces. Differences between liners or caps were off by 0.39 eV, or 128% of their measured size. Real liners and caps are often amorphous, and ours are crystals.", "clean_interface": {"method": "r²SCAN", "surface_cells_of_wire_and_partner": [4, 9], "angle_between_their_shortest_lattice_vectors_deg": 0.1, "wire_strain_percent": 0, "partner_principal_strains_percent": [0.9, 0.6], "wire_thickness_A": 13.6, "partner_thickness_A": 9.6, "wire_atoms_in_a_full_layer": 12, "wire_atoms_added_at_the_interface": 0, "wires_outer_layers": [{"atoms": 12, "spacing_from_the_partners_first_layer_A": 2.34}], "pairs_across_the_interface": {"Mo-N": {"shortest_A": 3.6}, "Mo-Ti": {"shortest_A": 2.52, "within_3.77_A": {"pairs_per_nm2": 24.0, "mean_A": 3.26}}, "Si-N": {"shortest_A": 3.49}, "Si-Ti": {"shortest_A": 2.47, "within_3.25_A": {"pairs_per_nm2": 19.8, "mean_A": 2.66}}}, "work_of_separation_J_m2": 4.33, "work_of_parting_one_layer_within_the_wire_J_m2": 3.93, "found_by": "learned potentials' searches over translations and the number of the wire's formula units, with the lowest forms relaxed in r²SCAN. The orientation and termination were chosen, and the interface was kept sharp."}, "in_the_perfect_crystal": [{"defect": "the Si vacancy", "searched": {"PET-MAD": {"starts": 283, "forms": 243, "paths": 24}, "r²SCAN": {"forms": 8, "paths": 1}}, "forms": [{"form": "A", "emptiest_Si_site_before_it_was_emptied": {"neighbours_A": {"Si": [2.58, 2.63, 2.63, 2.63, 2.63, 3.2, 3.2, 3.2, 3.2], "Mo": [2.6, 2.6, 2.6, 2.6, 2.62]}, "next_atom_beyond_those_A": 4.11, "Voronoi_volume_A3": 13.4}, "nearest_atom_to_that_site_now_A": 2.46, "over_the_lowest_form_eV": {"r²SCAN": 0.0}}, {"form": "B", "antisites": ["Mo on Si, 2.6 Å from the empty site"], "element_of_the_empty_site": "Mo", "emptiest_Mo_site_before_it_was_emptied": {"neighbours_A": {"Si": [2.6, 2.6, 2.6, 2.6, 2.6, 2.6, 2.6, 2.6, 2.62, 2.62], "Mo": [3.2, 3.2, 3.2, 3.2]}, "next_atom_beyond_those_A": 4.14, "Voronoi_volume_A3": 13.3}, "nearest_atom_to_that_site_now_A": 2.0, "over_the_lowest_form_eV": {"r²SCAN": 3.05}}, {"form": "C", "antisites": ["Si on Mo, 2.6 Å from the empty site"], "atoms_between_sites": ["Mo"], "element_of_the_empty_site": "Si", "emptiest_Si_site_before_it_was_emptied": {"neighbours_A": {"Si": [2.58, 2.63, 2.63, 2.63, 2.63, 3.2, 3.2, 3.2, 3.2], "Mo": [2.6, 2.6, 2.6, 2.6, 2.62]}, "next_atom_beyond_those_A": 4.11, "Voronoi_volume_A3": 13.4}, "nearest_atom_to_that_site_now_A": 1.92, "host_atoms_well_off_their_sites": 1, "over_the_lowest_form_eV": {"r²SCAN": 3.39}}, {"form": "D", "antisites": ["Si on Mo, 2.6 Å from the empty site"], "atoms_between_sites": ["Mo"], "element_of_the_empty_site": "Si", "emptiest_Si_site_before_it_was_emptied": {"neighbours_A": {"Si": [2.58, 2.63, 2.63, 2.63, 2.63, 3.2, 3.2, 3.2, 3.2], "Mo": [2.6, 2.6, 2.6, 2.6, 2.62]}, "next_atom_beyond_those_A": 4.11, "Voronoi_volume_A3": 13.4}, "nearest_atom_to_that_site_now_A": 1.8, "host_atoms_well_off_their_sites": 1, "over_the_lowest_form_eV": {"r²SCAN": 4.11}}, {"form": "E", "antisites": ["Si on Mo, 2.6 Å from the empty site"], "atoms_between_sites": ["Mo"], "element_of_the_empty_site": "Si", "emptiest_Si_site_before_it_was_emptied": {"neighbours_A": {"Si": [2.58, 2.63, 2.63, 2.63, 2.63, 3.2, 3.2, 3.2, 3.2], "Mo": [2.6, 2.6, 2.6, 2.6, 2.62]}, "next_atom_beyond_those_A": 4.11, "Voronoi_volume_A3": 13.4}, "nearest_atom_to_that_site_now_A": 1.94, "over_the_lowest_form_eV": {"r²SCAN": 4.12}}, {"form": "F", "antisites": ["Si on Mo, 2.6 Å from the empty site"], "atoms_between_sites": ["Mo"], "element_of_the_empty_site": "Si", "emptiest_Si_site_before_it_was_emptied": {"neighbours_A": {"Si": [2.58, 2.63, 2.63, 2.63, 2.63, 3.2, 3.2, 3.2, 3.2], "Mo": [2.6, 2.6, 2.6, 2.6, 2.62]}, "next_atom_beyond_those_A": 4.11, "Voronoi_volume_A3": 13.4}, "nearest_atom_to_that_site_now_A": 2.16, "over_the_lowest_form_eV": {"r²SCAN": 4.24}}, {"form": "G", "antisites": ["Mo on Si, 3.2 Å from the empty site", "Si on Mo, 2.6 Å from the empty site"], "element_of_the_empty_site": "Si", "emptiest_Si_site_before_it_was_emptied": {"neighbours_A": {"Si": [2.58, 2.63, 2.63, 2.63, 2.63, 3.2, 3.2, 3.2, 3.2], "Mo": [2.6, 2.6, 2.6, 2.6, 2.62]}, "next_atom_beyond_those_A": 4.11, "Voronoi_volume_A3": 13.4}, "nearest_atom_to_that_site_now_A": 2.49, "over_the_lowest_form_eV": {"r²SCAN": 4.43}}], "main_hops": [{"hop": 1, "between_forms": ["A", "A"], "atoms_that_move_A": [["Si", 2.36]], "Si_at_the_top": {"neighbours_A": {"Mo": [2.36, 2.36], "Si": [2.53, 2.53, 2.66, 2.66]}, "next_atom_beyond_those_A": 3.14, "Voronoi_volume_A3": 16.4, "Bader_charge_e": 0.08}, "top_over_its_two_ends_eV": {"r²SCAN": [0.58, 0.58]}, "top_over_the_lowest_form_eV": {"r²SCAN": 0.58}}], "lowest_route_in_any_direction": {"hops_in_a_repeat": 2, "repeat_A": 3.2, "highest_hop": 1, "migration_barrier_eV": {"r²SCAN": 0.58, "PBEsol": 0.59, "RPBE": 0.53}}}], "at_the_interface": [{"defect": "the Si vacancy", "searched": {"PET-MAD": {"starts": 800, "forms": 259, "paths": 81}, "r²SCAN": {"forms": 7, "paths": 3, "further_tops_looked_at": 4}}, "forms": [{"form": "A", "emptiest_Si_site_before_it_was_emptied": {"height_A": -1.41, "neighbours_A": {"Mo": [2.44, 2.6, 2.64, 2.64], "Si": [2.45, 2.56, 2.56, 2.57, 3.03, 3.03], "Ti": [2.47]}, "next_atom_beyond_those_A": 3.97, "Voronoi_volume_A3": 12.9}, "nearest_atom_to_that_site_now_A": 2.27, "over_the_lowest_form_eV": {"r²SCAN": 0.0}}, {"form": "B", "emptiest_Si_site_before_it_was_emptied": {"height_A": -1.39, "neighbours_A": {"Mo": [2.46, 2.58, 2.62, 2.62], "Si": [2.46, 2.59, 2.59, 2.6, 3.04, 3.04], "Ti": [2.47]}, "next_atom_beyond_those_A": 3.96, "Voronoi_volume_A3": 13.1}, "nearest_atom_to_that_site_now_A": 2.29, "over_the_lowest_form_eV": {"r²SCAN": 0.08}}, {"form": "C", "emptiest_Si_site_before_it_was_emptied": {"height_A": -1.08, "neighbours_A": {"Mo": [2.57, 2.62, 2.64, 2.66], "Si": [2.59, 2.6, 2.68, 2.69], "Ti": [2.7, 2.71]}, "next_atom_beyond_those_A": 3.24, "Voronoi_volume_A3": 14.2}, "nearest_atom_to_that_site_now_A": 2.27, "over_the_lowest_form_eV": {"r²SCAN": 0.93}}, {"form": "D", "emptiest_Si_site_before_it_was_emptied": {"height_A": -3.48, "neighbours_A": {"Si": [2.45, 2.55, 2.59, 2.63, 2.63], "Mo": [2.56, 2.6, 2.6, 2.6, 2.65]}, "next_atom_beyond_those_A": 3.16, "Voronoi_volume_A3": 13.0}, "nearest_atom_to_that_site_now_A": 2.04, "over_the_lowest_form_eV": {"r²SCAN": 0.94}}, {"form": "E", "emptiest_Si_site_before_it_was_emptied": {"height_A": -3.47, "neighbours_A": {"Si": [2.46, 2.55, 2.61, 2.63, 2.63], "Mo": [2.56, 2.58, 2.61, 2.61, 2.65]}, "next_atom_beyond_those_A": 3.17, "Voronoi_volume_A3": 13.0}, "nearest_atom_to_that_site_now_A": 2.04, "over_the_lowest_form_eV": {"r²SCAN": 0.99}}, {"form": "F", "emptiest_Si_site_before_it_was_emptied": {"height_A": -1.07, "neighbours_A": {"Si": [2.57, 2.68, 2.69, 2.69], "Mo": [2.58, 2.58, 2.67, 2.69], "Ti": [2.68, 2.68]}, "next_atom_beyond_those_A": 3.26, "Voronoi_volume_A3": 14.2}, "nearest_atom_to_that_site_now_A": 2.2, "over_the_lowest_form_eV": {"r²SCAN": 1.12}}, {"form": "G", "emptiest_Si_site_before_it_was_emptied": {"height_A": -3.41, "neighbours_A": {"Mo": [2.56, 2.6, 2.61, 2.62, 2.62], "Si": [2.6, 2.62, 2.63, 2.63, 2.69, 3.03, 3.22, 3.22, 3.24]}, "next_atom_beyond_those_A": 4.01, "Voronoi_volume_A3": 13.4}, "nearest_atom_to_that_site_now_A": 2.48, "over_the_lowest_form_eV": {"r²SCAN": 1.48}}], "main_hops": [{"hop": 1, "between_forms": ["A", "F"], "atoms_that_move_A": [["Si", 1.98]], "Si_at_the_top": {"height_A": -1.33, "neighbours_A": {"Mo": [2.41, 2.54, 2.54, 2.93], "Ti": [2.45], "Si": [2.62, 2.66, 2.66, 3.08, 3.09]}, "next_atom_beyond_those_A": 3.68, "Voronoi_volume_A3": 15.4, "Bader_charge_e": -0.42}, "top": "Its higher end, as no barrier was found between the two.", "top_over_its_two_ends_eV": {"r²SCAN": [1.12, 0.0]}, "top_over_the_lowest_form_eV": {"r²SCAN": 1.12}}, {"hop": 2, "between_forms": ["A", "C"], "atoms_that_move_A": [["Si", 2.46], ["Si", 2.27]], "Si_at_the_top": {"height_A": -0.89, "neighbours_A": {"Mo": [2.39, 2.44, 2.58], "Ti": [2.49]}, "next_atom_beyond_those_A": 2.89, "Voronoi_volume_A3": 17.9, "Bader_charge_e": -0.59}, "top_over_its_two_ends_eV": {"r²SCAN": [1.61, 0.68]}, "top_over_the_lowest_form_eV": {"r²SCAN": 1.61}}, {"hop": 3, "between_forms": ["C", "F"], "atoms_that_move_A": [["Si", 2.52]], "Si_at_the_top": {"height_A": -1.38, "neighbours_A": {"Mo": [2.38, 2.38], "Si": [2.42, 2.49], "Ti": [2.73]}, "next_atom_beyond_those_A": 3.02, "Voronoi_volume_A3": 17.5, "Bader_charge_e": -0.24}, "top_over_its_two_ends_eV": {"r²SCAN": [0.78, 0.59]}, "top_over_the_lowest_form_eV": {"r²SCAN": 1.71}}], "lowest_route_along_[-111]": {"hops_in_a_repeat": 3, "repeat_A": {"[-111]": 9.03, "the normal to [-111]": 0.0}, "highest_hop": 3, "migration_barrier_eV": {"r²SCAN": 1.71, "PBEsol": 1.66, "RPBE": 1.57}}, "lowest_route_along_the_normal_to_[-111]": {"hops_in_a_repeat": 3, "repeat_A": {"[-111]": 4.5, "the normal to [-111]": 7.84}, "highest_hop": 3, "migration_barrier_eV": {"r²SCAN": 1.71, "PBEsol": 1.66, "RPBE": 1.57}}}], "result": {"in the perfect crystal": {"migration_barrier_eV": {"r²SCAN": 0.58, "PBEsol": 0.59, "RPBE": 0.53}}, "along [-111]": {"migration_barrier_eV": {"r²SCAN": 1.71, "PBEsol": 1.66, "RPBE": 1.57}}, "along the normal to [-111]": {"migration_barrier_eV": {"r²SCAN": 1.71, "PBEsol": 1.66, "RPBE": 1.57}}, "segregation_energy_eV_negative_if_bound": {"r²SCAN": -1.02, "PBEsol": -0.93, "RPBE": -0.9}, "easiest_top_over_the_lowest_state_in_the_perfect_crystal_eV": {"r²SCAN": 0.69, "PBEsol": 0.73, "RPBE": 0.67}, "easiest_direction_less_the_perfect_crystal_eV": {"r²SCAN": 1.13, "PBEsol": 1.08, "RPBE": 1.04}, "agreement": "The methods agree on the sign. In r²SCAN, PBEsol and RPBE the migration barrier is higher along the interface. They span 0.09 eV, or 8% of the largest.", "with_the_segregation_energy_counted": {"about": "That difference plus the segregation energy is the change in the activation energy of the flux that this defect carries, while it's dilute and in equilibrium with the perfect crystal. A strongly bound one soon fills its sites, and then gains less. Another defect may carry more.", "easiest_direction_less_the_perfect_crystal_eV": {"r²SCAN": 0.12, "PBEsol": 0.15, "RPBE": 0.14}, "agreement": "The methods agree on the sign. In r²SCAN, PBEsol and RPBE that flux has a higher activation energy along the interface. They span 0.03 eV, or 20% of the largest."}, "log10_rates": {"about": "The common logarithm of (kT/h) exp(−E/kT), per second, with that migration barrier as E. The prefactor is assumed, and entropies and correlation are left out, so it may be off by a few powers of ten. It's for a defect that is already there.", "at_100_C": {"easiest direction": {"r²SCAN": -10.2, "PBEsol": -9.5, "RPBE": -8.3, "spread": 1.9}, "perfect crystal": {"r²SCAN": 5.1, "PBEsol": 4.9, "RPBE": 5.7, "spread": 0.8}}, "at_400_C": {"easiest direction": {"r²SCAN": 0.3, "PBEsol": 0.7, "RPBE": 1.4, "spread": 1.1}, "perfect crystal": {"r²SCAN": 8.8, "PBEsol": 8.7, "RPBE": 9.2, "spread": 0.5}}}}, "structures": {"of": "the Si vacancy, at the interface, relaxed in r²SCAN", "cell_A": [[9.0347, 0.0, 0.0], [4.4959, 7.8367, 0.0], [1.122, 0.6498, 23.1592]], "interface_at_z_A": 11.58, "symbols": "Mo Mo Mo Mo N N N N N N N N N Ti Ti Ti Ti Ti Ti Ti Ti Ti Si Si Si Si Si Si Si Si Mo Mo Mo Mo Mo Mo Mo Mo Mo Mo Mo Mo Mo Mo Mo Mo Mo Mo Mo Mo Ti Ti Ti Ti Ti Ti Ti Ti Ti N N N N N N N N N Ti Ti Ti Ti Ti Ti Ti Ti Ti N N N N N N N N N Ti Ti Ti Ti Ti Ti Ti Ti Ti Si Si Si Si Si Si Si Si Si Si Si Si Si Si Si Si Si Si Si Si Si Si Si Si Si Si Si Si Si Si Si Si Si Si Si Si Si Si Si", "lowest_form_A": [[6.08, 7.78, 22.3], [10.6, 7.78, 22.23], [3.84, 3.87, 22.32], [8.34, 3.87, 22.3], [10.6, 6.02, 18.74], [7.62, 0.83, 18.73], [9.1, 3.43, 18.81], [4.58, 6.04, 18.8], [1.58, 0.82, 18.81], [3.08, 3.43, 18.8], [7.6, 6.05, 18.8], [4.58, 0.82, 18.74], [6.09, 3.43, 18.8], [9.11, 5.2, 19.95], [10.59, 7.78, 19.71], [7.58, 2.53, 19.94], [12.1, 5.19, 19.9], [13.57, 7.78, 19.94], [10.6, 2.55, 20.03], [6.1, 5.18, 20.01], [7.62, 7.78, 19.95], [4.6, 2.54, 19.9], [3.79, 1.31, 22.15], [10.63, 2.57, 22.5], [8.43, 1.29, 22.16], [6.06, 2.59, 22.18], [6.07, 5.16, 22.48], [12.87, 6.44, 22.18], [10.64, 5.1, 22.15], [8.3, 6.46, 22.19], [6.11, 5.18, 1.38], [10.61, 5.18, 1.34], [3.85, 1.25, 1.34], [8.35, 1.25, 1.39], [7.23, 3.21, 3.64], [2.71, 3.22, 3.64], [9.48, 7.13, 3.62], [4.96, 7.13, 3.64], [8.37, 1.26, 5.91], [3.85, 1.25, 5.89], [10.61, 5.18, 5.89], [6.1, 5.18, 5.91], [4.97, 7.13, 8.2], [9.46, 7.12, 8.13], [2.74, 3.23, 8.12], [7.23, 3.22, 8.2], [6.1, 5.18, 10.46], [10.6, 5.26, 10.4], [3.92, 1.2, 10.4], [8.26, 1.2, 10.4], [4.59, 2.58, 12.71], [6.09, 5.17, 12.96], [7.56, 7.76, 12.69], [7.6, 2.58, 12.75], [9.07, 5.16, 12.69], [10.59, 7.78, 12.68], [10.61, 2.56, 12.54], [12.13, 5.16, 12.71], [13.62, 7.77, 12.75], [6.09, 1.69, 13.85], [7.6, 4.3, 13.93], [9.08, 6.9, 13.84], [9.12, 1.7, 13.85], [10.6, 4.29, 13.84], [12.11, 6.91, 13.85], [3.07, 1.69, 13.84], [4.57, 4.29, 13.93], [6.08, 6.92, 13.93], [4.6, 0.81, 15.03], [6.08, 3.39, 15.13], [7.62, 6.06, 15.12], [7.6, 0.81, 15.04], [9.11, 3.42, 15.07], [10.6, 6.05, 15.03], [1.58, 0.82, 15.07], [3.07, 3.42, 15.05], [4.54, 6.05, 15.13], [10.59, 7.78, 16.29], [7.62, 2.56, 16.33], [9.11, 5.15, 16.33], [13.62, 7.8, 16.33], [10.61, 2.56, 16.32], [12.1, 5.15, 16.32], [7.57, 7.8, 16.33], [4.57, 2.56, 16.32], [6.09, 5.17, 16.37], [9.07, 6.9, 17.54], [6.1, 1.7, 17.54], [7.59, 4.3, 17.63], [12.12, 6.91, 17.53], [9.1, 1.68, 17.58], [10.61, 4.3, 17.57], [6.08, 6.91, 17.63], [3.09, 1.69, 17.57], [4.59, 4.3, 17.61], [8.36, 6.49, 1.31], [6.08, 7.78, 1.36], [3.83, 6.48, 1.36], [10.59, 7.78, 1.31], [6.1, 2.56, 1.36], [3.82, 3.86, 1.42], [1.61, 2.58, 1.43], [8.35, 3.87, 1.36], [9.49, 4.53, 3.64], [7.21, 5.82, 3.66], [4.98, 4.53, 3.67], [11.72, 5.82, 3.64], [7.24, 0.61, 3.66], [4.96, 1.9, 3.64], [2.73, 0.6, 3.64], [9.48, 1.9, 3.66], [10.63, 2.57, 5.93], [8.35, 3.87, 5.94], [6.12, 2.58, 5.92], [3.83, 3.86, 5.95], [12.89, 6.48, 5.92], [10.59, 7.78, 5.9], [8.35, 6.48, 5.9], [6.08, 7.78, 5.94], [2.72, 0.64, 8.22], [9.51, 1.92, 8.28], [7.26, 0.62, 8.12], [4.97, 1.91, 8.18], [4.96, 4.52, 8.27], [11.74, 5.82, 8.18], [9.51, 4.5, 8.22], [7.21, 5.82, 8.23], [8.34, 6.48, 10.45], [6.04, 8.08, 10.49], [12.9, 6.48, 10.48], [10.61, 7.79, 10.19], [6.11, 2.59, 10.48], [3.57, 3.71, 10.53], [8.58, 3.68, 10.5]], "top_of_the_easiest_route_A": [[6.08, 7.78, 22.3], [10.6, 7.78, 22.23], [3.84, 3.87, 22.32], [8.34, 3.87, 22.3], [10.6, 6.02, 18.74], [7.62, 0.83, 18.73], [9.1, 3.43, 18.81], [4.58, 6.04, 18.8], [1.58, 0.82, 18.81], [3.08, 3.43, 18.8], [7.6, 6.05, 18.8], [4.58, 0.82, 18.74], [6.09, 3.43, 18.8], [9.11, 5.2, 19.95], [10.59, 7.78, 19.71], [7.58, 2.53, 19.94], [12.1, 5.19, 19.9], [13.57, 7.78, 19.94], [10.6, 2.55, 20.03], [6.1, 5.18, 20.01], [7.62, 7.78, 19.95], [4.6, 2.54, 19.9], [3.79, 1.31, 22.15], [10.63, 2.57, 22.5], [8.43, 1.29, 22.16], [6.06, 2.59, 22.18], [6.07, 5.16, 22.48], [12.87, 6.44, 22.18], [10.64, 5.1, 22.15], [8.3, 6.46, 22.19], [6.13, 5.18, 1.38], [10.62, 5.18, 1.34], [3.86, 1.25, 1.34], [8.36, 1.25, 1.38], [7.26, 3.21, 3.62], [2.75, 3.22, 3.63], [9.51, 7.13, 3.61], [5.0, 7.13, 3.62], [8.41, 1.25, 5.88], [3.9, 1.25, 5.88], [10.66, 5.18, 5.88], [6.15, 5.17, 5.89], [5.04, 7.12, 8.15], [9.54, 7.13, 8.13], [2.79, 3.23, 8.11], [7.3, 3.21, 8.16], [6.31, 5.18, 10.44], [10.6, 5.17, 10.39], [3.92, 1.2, 10.4], [8.41, 1.32, 10.39], [4.57, 2.55, 12.72], [6.04, 5.17, 12.94], [7.54, 7.74, 12.71], [7.57, 2.58, 12.76], [9.02, 5.17, 12.72], [10.52, 7.78, 12.67], [10.56, 2.54, 12.68], [12.04, 5.16, 12.77], [13.59, 7.79, 12.74], [6.06, 1.69, 13.85], [7.56, 4.3, 13.94], [9.05, 6.9, 13.87], [9.08, 1.67, 13.88], [10.57, 4.29, 13.88], [12.07, 6.91, 13.82], [3.05, 1.68, 13.87], [4.53, 4.28, 13.9], [6.05, 6.92, 13.94], [4.57, 0.81, 15.04], [6.05, 3.4, 15.12], [7.58, 6.05, 15.12], [7.56, 0.8, 15.04], [9.08, 3.43, 15.09], [10.57, 6.05, 15.04], [1.55, 0.81, 15.09], [3.06, 3.43, 15.08], [4.52, 6.04, 15.11], [10.57, 7.78, 16.3], [7.6, 2.56, 16.34], [9.08, 5.15, 16.34], [13.6, 7.79, 16.33], [10.59, 2.55, 16.34], [12.08, 5.15, 16.33], [7.56, 7.79, 16.34], [4.55, 2.56, 16.34], [6.07, 5.17, 16.37], [9.07, 6.9, 17.54], [6.09, 1.7, 17.54], [7.58, 4.3, 17.63], [12.12, 6.91, 17.54], [9.09, 1.68, 17.59], [10.6, 4.3, 17.58], [6.07, 6.9, 17.63], [3.08, 1.69, 17.58], [4.58, 4.3, 17.61], [8.38, 6.49, 1.31], [6.1, 7.78, 1.35], [3.85, 6.48, 1.36], [10.61, 7.78, 1.3], [6.12, 2.56, 1.36], [3.83, 3.86, 1.42], [1.62, 2.58, 1.42], [8.37, 3.87, 1.35], [9.53, 4.54, 3.63], [7.25, 5.82, 3.64], [5.02, 4.53, 3.65], [11.76, 5.83, 3.62], [7.27, 0.6, 3.64], [5.0, 1.9, 3.62], [2.77, 0.6, 3.64], [9.51, 1.9, 3.65], [10.69, 2.57, 5.92], [8.4, 3.86, 5.9], [6.16, 2.56, 5.92], [3.89, 3.87, 5.89], [12.93, 6.48, 5.9], [10.64, 7.78, 5.89], [8.41, 6.49, 5.89], [6.12, 7.77, 5.93], [2.78, 0.61, 8.18], [9.56, 1.9, 8.16], [7.35, 0.61, 8.15], [5.02, 1.91, 8.22], [5.1, 4.48, 8.16], [11.78, 5.86, 8.17], [9.55, 4.52, 8.17], [7.29, 5.83, 8.21], [8.47, 6.56, 10.47], [6.03, 7.84, 10.5], [10.79, 7.74, 10.21], [6.11, 2.57, 10.49], [3.94, 5.08, 10.2], [10.82, 2.59, 10.23], [8.49, 3.76, 10.52]]}, "run_times": ["search for forms and paths on the learned potential PET-MAD (134 atoms): 3,645 s on 16 vCPUs (AMD EPYC).", "r²SCAN relaxations of forms, paths and saddles in the DFT code, 14 runs (80 to 134 atoms): 199 to 1,907 s each on 8 vCPUs (AMD EPYC, Intel Xeon).", "search for forms and paths on the learned potential PET-MAD, 5 runs (80 to 134 atoms): 2 to 1,062 s each on 8 vCPUs (AMD EPYC, Intel Xeon).", "r²SCAN single point, with a search for lower electronic states, in the DFT code, 11 runs (134 to 135 atoms): 32 to 41 s each on one H200.", "PBEsol stresses of the perfect crystal, for its lattice, in the DFT code (3 atoms): 20 s on 16 vCPUs (AMD EPYC).", "PBEsol single point, with a search for lower electronic states, in the DFT code, 3 runs (134 to 135 atoms): 19 s each on one H200.", "RPBE stresses of the perfect crystal, for its lattice, in the DFT code (3 atoms): 19 s on 16 vCPUs (AMD EPYC).", "RPBE single point, with a search for lower electronic states, in the DFT code, 3 runs (134 to 135 atoms): 20 to 25 s each on one H200.", "r²SCAN single point, with a search for lower electronic states, in the DFT code, 11 runs (80 to 81 atoms): 231 to 552 s each on 8 vCPUs (AMD EPYC, Intel Xeon).", "PBEsol single point, with a search for lower electronic states, in the DFT code, 5 runs (80 to 81 atoms): 68 to 224 s each on 8 vCPUs (AMD EPYC).", "RPBE single point, with a search for lower electronic states, in the DFT code, 5 runs (80 to 81 atoms): 96 to 201 s each on 8 vCPUs (AMD EPYC).", "r²SCAN relaxation (80 atoms): 115 s on 8 vCPUs (Intel Xeon).", "rev-vdW-DF2 stresses of the perfect crystal, for its lattice, in the DFT code (3 atoms): 36 s on 16 vCPUs (Intel Xeon).", "rev-vdW-DF2 single point, with a search for lower electronic states, in the DFT code, 2 runs (80 to 81 atoms): 86 to 112 s each on 8 vCPUs (AMD EPYC).", "r²SCAN relaxation (431 atoms): 16 s on one H100.", "r²SCAN single point, with a search for lower electronic states, in the DFT code, 2 runs (431 to 432 atoms): 56 to 69 s each on one H100.", "PBEsol single point, with a search for lower electronic states, in the DFT code, 2 runs (431 to 432 atoms): 24 to 35 s each on one H100.", "RPBE single point, with a search for lower electronic states, in the DFT code, 2 runs (431 to 432 atoms): 19 to 32 s each on one H100.", "rev-vdW-DF2 single point, with a search for lower electronic states, in the DFT code, 2 runs (431 to 432 atoms): 22 to 34 s each on one H100."]}